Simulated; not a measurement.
{"material": "amorphous Mg₅₆Si₃₈Al₆ oxide", "family": "silicate, aluminate and oxynitride glasses", "design": {"Al": 6, "Mg": 56, "Sr": 0, "La": 0, "Y": 0, "Sc": 0, "Ta": 0, "Ti": 0, "nitrogen": 0}, "nominal_atomic_percent": {"Mg": 23.24, "Si": 15.77, "Al": 2.49, "O": 58.51}, "method": "One small cell of this glass, which a learned potential quenched from the melt. r²SCAN in the DFT code relaxed the atoms without spin, in a cell whose volume the potential had set, and HSE06 was run on the result. A gap lies between a cell's highest filled and lowest empty levels at Γ, so tail and defect states count. The formation energy is from the elements' crystals and O₂ and N₂ molecules, with no correction. The quench is many orders of magnitude faster than any real melt's, and the glass has no hydrogen or pores, so a deposited film may be denser or lighter. This composition may crystallise or unmix when it is really melted.", "check_against_measurements": "None of these values has been checked against measurements.", "atoms_in_the_cell": {"Al": 2, "Mg": 19, "O": 48, "Si": 13}, "shows_crystalline_order": false, "formation_energy_ev_per_atom": -2.931, "r2scan_gap_ev": 4.128, "hse06_gap_ev": 5.233, "relaxation": {"converged": true, "steps": 8, "energy_change_ev": -0.075, "largest_force_left_ev_per_angstrom": 0.049}, "structure_from_the_learned_potential": {"cubic_cell_side_angstrom": 10.012, "positions_angstrom": {"Al": [[5.24, 9.927, 4.422], [6.548, 4.831, 1.328]], "Mg": [[3.663, 6.432, 3.472], [4.475, 3.873, 9.659], [4.508, 1.657, 7.835], [9.369, 3.879, 0.591], [1.728, 9.266, 0.19], [6.621, 8.429, 2.141], [3.999, 4.67, 6.428], [7.487, 1.679, 2.244], [1.124, 1.765, 2.399], [3.963, 0.532, 1.969], [7.066, 4.156, 8.034], [8.207, 9.2, 9.64], [6.886, 9.72, 6.718], [8.783, 6.54, 2.704], [8.282, 5.003, 5.123], [6.407, 6.858, 9.577], [9.252, 2.084, 4.811], [1.182, 7.266, 5.615], [9.925, 0.221, 7.121]], "O": [[3.72, 9.585, 0.274], [7.9, 0.965, 0.511], [5.777, 1.209, 5.565], [7.595, 3.124, 4.867], [8.477, 8.491, 3.091], [7.665, 7.721, 8.332], [7.279, 6.338, 4.26], [5.886, 0.362, 2.819], [3.317, 2.29, 9.441], [4.49, 7.456, 8.93], [2.061, 6.983, 9.732], [1.689, 4.318, 5.762], [7.161, 6.489, 1.453], [6.228, 8.767, 0.222], [0.881, 2.591, 0.664], [5.186, 9.825, 7.963], [1.884, 9.824, 2.162], [9.778, 6.104, 8.721], [8.497, 3.133, 8.948], [2.191, 7.536, 3.815], [2.715, 4.676, 3.397], [8.518, 0.11, 5.427], [3.275, 2.559, 6.576], [4.727, 6.068, 5.158], [9.678, 7.858, 6.697], [4.964, 3.301, 4.146], [9.194, 1.011, 3.124], [2.509, 7.131, 7.046], [1.218, 0.643, 8.84], [5.194, 7.568, 3.156], [8.105, 5.517, 6.944], [3.493, 9.845, 4.142], [0.05, 5.774, 1.249], [1.259, 3.258, 8.173], [0.522, 3.165, 3.661], [6.086, 2.281, 8.906], [0.723, 9.367, 4.478], [0.095, 5.684, 4.273], [6.166, 4.941, 9.595], [5.742, 3.681, 6.616], [3.189, 2.253, 2.447], [7.721, 3.636, 1.792], [0.629, 1.819, 6.135], [4.784, 4.369, 1.767], [5.988, 8.551, 5.33], [9.933, 8.316, 0.214], [8.128, 0.581, 8.06], [3.605, 5.12, 8.352]], "Si": [[1.21, 4.492, 4.188], [2.12, 9.128, 3.623], [8.814, 6.827, 7.596], [3.1, 6.654, 8.436], [1.685, 2.16, 9.326], [1.711, 2.891, 6.659], [9.145, 9.626, 4.002], [0.425, 6.773, 0.031], [3.932, 3.566, 2.927], [5.886, 7.064, 4.591], [4.879, 9.031, 9.323], [7.627, 1.774, 9.14], [6.043, 2.812, 5.29]]}}, "structure_relaxed_by_dft": {"cubic_cell_side_angstrom": 10.012, "positions_angstrom": {"Al": [[5.255, 9.949, 4.429], [6.564, 4.838, 1.329]], "Mg": [[3.67, 6.429, 3.438], [4.451, 3.895, 9.642], [4.501, 1.623, 7.859], [9.381, 3.896, 0.55], [1.714, 9.27, 0.186], [6.633, 8.428, 2.145], [3.998, 4.663, 6.412], [7.509, 1.692, 2.244], [1.117, 1.779, 2.396], [3.978, 0.528, 1.98], [7.066, 4.146, 8.043], [8.206, 9.198, 9.64], [6.897, 9.619, 6.774], [8.791, 6.538, 2.699], [8.258, 5.0, 5.126], [6.412, 6.853, 9.572], [9.252, 2.075, 4.815], [1.177, 7.276, 5.604], [9.918, 0.26, 7.138]], "O": [[3.712, 9.572, 0.288], [7.873, 0.959, 0.511], [5.78, 1.216, 5.587], [7.599, 3.109, 4.863], [8.501, 8.478, 3.108], [7.639, 7.748, 8.286], [7.259, 6.316, 4.241], [5.909, 0.368, 2.823], [3.313, 2.285, 9.462], [4.477, 7.443, 8.937], [2.034, 6.999, 9.707], [1.72, 4.33, 5.771], [7.189, 6.493, 1.438], [6.227, 8.756, 0.228], [0.875, 2.592, 0.663], [5.182, 9.798, 7.981], [1.856, 9.844, 2.166], [9.704, 6.105, 8.764], [8.492, 3.116, 8.953], [2.2, 7.539, 3.782], [2.721, 4.675, 3.411], [8.524, 0.114, 5.427], [3.287, 2.563, 6.607], [4.699, 6.082, 5.144], [9.681, 7.833, 6.697], [4.984, 3.29, 4.135], [9.224, 1.002, 3.13], [2.495, 7.159, 7.033], [1.228, 0.652, 8.835], [5.195, 7.557, 3.13], [8.095, 5.514, 6.942], [3.516, 9.843, 4.086], [0.062, 5.775, 1.261], [1.26, 3.268, 8.185], [0.523, 3.173, 3.667], [6.093, 2.279, 8.87], [0.748, 9.357, 4.51], [0.116, 5.695, 4.299], [6.158, 4.94, 9.601], [5.758, 3.726, 6.594], [3.189, 2.254, 2.454], [7.731, 3.638, 1.779], [0.635, 1.842, 6.138], [4.784, 4.383, 1.78], [6.002, 8.548, 5.304], [9.924, 8.318, 0.227], [8.126, 0.557, 8.075], [3.575, 5.121, 8.329]], "Si": [[1.218, 4.489, 4.203], [2.124, 9.134, 3.612], [8.796, 6.826, 7.592], [3.083, 6.659, 8.414], [1.685, 2.169, 9.327], [1.723, 2.907, 6.677], [9.165, 9.622, 4.014], [0.406, 6.776, 0.039], [3.936, 3.563, 2.929], [5.866, 7.058, 4.565], [4.873, 9.014, 9.344], [7.623, 1.763, 9.136], [6.048, 2.816, 5.302]]}}, "run_times": ["a learned potential's quench at 7 K/ps in LAMMPS, 4 melts to a run, 4 runs (400 atoms): 3,497 to 3,622 s each on 4 vCPUs (Intel Xeon).", "a learned potential's quench of 6 small cells in LAMMPS (82 atoms): 216 s on 4 vCPUs (Intel Xeon).", "r²SCAN relaxation, 6 runs (82 atoms): 10 to 31 s each on 16 vCPUs (AMD EPYC, Intel Xeon).", "r²SCAN single point, 6 runs (82 atoms): 5 to 11 s each on 16 vCPUs (AMD EPYC, Intel Xeon).", "HSE06 single point, 6 runs (82 atoms): 15 to 25 s each on 16 vCPUs (AMD EPYC, Intel Xeon)."]}